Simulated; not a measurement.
{"title": "Au dissolved in Ta₅N₆", "series": ["Au in conducting nitrides, between the sites", "Au in conducting nitrides, on a metal's site", "Au in conducting nitrides, on a non-metal's site", "Guests in Ta₅N₆, between the sites", "Guests in Ta₅N₆, on the N site", "Guests in Ta₅N₆, on the Ta site"], "method": "Plane-wave PAW DFT in our DFT code, in a neutral periodic cell of the ideal crystal, of fixed size, at 0 K, with no zero-point energy or spin–orbit coupling. The learned potentials PET-MAD-S 1.6 and PET-OMat-S 1.0 proposed starting structures, and give none of the values. r²SCAN relaxed them with quicker settings: a 2×2×1 k-mesh, a smearing of 0.2 eV, coarser grids, larger cores for a host's late metals, and plane waves that fade out around 390 eV. r²SCAN's energies are single points at those structures, on a 7×7×3 mesh (interpolated from a coarser one) with that cutoff at 510 eV and a search for lower electronic and magnetic states, and are extrapolated from a smearing of 0.1 eV to none. PBEsol, RPBE and optB86b-vdW gave single points on the coarse mesh, with spin only where r²SCAN has moments and with those structures stretched to each one's own lattice, and take r²SCAN's correction for the mesh. Tantalum has 13 valence electrons.", "definitions": "A solution energy is that of putting one guest atom in the crystal, and is positive where that costs energy. The guest comes from face-centred cubic Au. A removed host atom joins its own pure element (body-centred cubic Ta; N₂ gas), so energies for different sites aren't for one equilibrium. A relaxation volume is by how much the defect would swell the crystal at a fixed shape (which the bulk modulus also assumes), from the cell's pressure. The strain energy is roughly what that swelling would take off the solution energy, and hasn't been taken off.", "known_errors": "These solution energies haven't been checked against measurements. In tests, a final mesh 1.6 times as dense moved 9 solution energies by 0.03 eV on average (0.9% of their size, and 0.06 eV at most). Cells of twice the size moved 15 solution energies by 0.05 eV on average (1.4% of their size, and 0.19 eV at most). VASP in our DFT code's place moved 9 solution energies by 0.01 eV on average (0.3% of their size, and 0.03 eV at most).", "host": {"name": "Ta₅N₆", "structure": "Nb₅N₆ type, with ordered metal vacancies", "space_group": "P6_3/mcm (193)", "r²SCAN lattice constants, Å": [5.186, 5.186, 10.42], "r²SCAN bulk modulus, GPa": 306, "supercell": "176 sites, at least 10.37 Å from their images", "formation energy, eV per atom": {"r²SCAN": -1.3, "PBEsol": -1.31, "RPBE": -0.93, "optB86b-vdW": -1.3}, "r²SCAN mean Bader charges, e": {"Ta": 2.05, "N": -1.71}}, "sites": {"on the Ta site": {"solution energy, eV": {"against pure Ta": {"r²SCAN": 5.41, "PBEsol": 5.75, "RPBE": 5.16, "optB86b-vdW": 5.59}}, "agreement": "r²SCAN, PBEsol, RPBE and optB86b-vdW put it from 5.16 to 5.75 eV, a spread of 11% of r²SCAN's value.", "in r²SCAN": {"guest's nearest atoms' distances, Å": {"N": [2.29, 2.29, 2.3, 2.3, 2.3, 2.31], "Ta": [2.82, 2.82, 2.84]}, "guest's Bader charge, e": 0.45, "guest's Bader volume, Å³": 14.8, "guest's moment, μB": 0.0, "relaxation volume, Å³": 6.5, "those distances in the perfect crystal, Å": {"N": [2.13, 2.13, 2.13, 2.13, 2.13, 2.13]}, "guest's distance from the site, Å": 0.01, "largest move of a host atom, Å": 0.18, "strain energy of the fixed cell, eV": 0.02, "atoms around the guest (x y z from it, Å)": "N 0.84 -1.62 -1.39; N 1.82 0.08 1.39; N 0.97 1.55 -1.39; N -0.86 -1.61 1.39; N -1.84 0.08 -1.39; N -0.99 1.55 1.39; Ta 2.44 1.42 0.00; Ta -0.01 -2.82 0.01; Ta -2.46 1.42 0.00; Ta 1.74 -0.04 -2.63; Ta 0.91 -1.49 2.64; Ta -0.93 -1.49 -2.63; Ta 0.82 1.55 2.64; Ta -0.84 1.55 -2.63; Ta -1.76 -0.04 2.64", "each Wyckoff site's energy over the lowest, with the quicker settings, eV": [["4d", 0.0], ["6g", 1.03]]}}, "on the N site": {"solution energy, eV": {"against pure N": {"r²SCAN": 5.38, "PBEsol": 5.31, "RPBE": 4.77, "optB86b-vdW": 5.28}}, "agreement": "r²SCAN, PBEsol, RPBE and optB86b-vdW put it from 4.77 to 5.38 eV, a spread of 11% of r²SCAN's value.", "in r²SCAN": {"guest's nearest atoms' distances, Å": {"N": [2.35, 2.35, 2.5, 2.51, 2.99], "Ta": [2.59, 2.59, 2.65, 2.65]}, "guest's Bader charge, e": -0.42, "guest's Bader volume, Å³": 16.7, "guest's moment, μB": 0.0, "relaxation volume, Å³": 9.5, "those distances in the perfect crystal, Å": {"Ta": [2.13, 2.13, 2.18, 2.18, 2.19], "N": [2.68]}, "guest's distance from the site, Å": 1.37, "largest move of a host atom, Å": 0.15, "strain energy of the fixed cell, eV": 0.04, "atoms around the guest (x y z from it, Å)": "N -1.56 1.61 0.70; N -1.56 -1.61 0.70; N 0.32 1.59 -1.91; N 0.32 -1.59 -1.91; Ta 2.08 -1.45 -0.52; Ta 2.08 1.46 -0.52; Ta 0.23 1.54 2.15; Ta 0.23 -1.54 2.15; N -2.36 0.00 -1.84; Ta -2.29 0.00 2.07; Ta -0.56 3.08 -0.59; Ta -0.55 -3.08 -0.59; N 1.09 2.96 0.72; N 1.09 -2.96 0.72; N 2.83 0.00 -1.88; Ta 1.11 0.00 -3.23; N 1.19 0.00 3.29"}}, "added, as an interstitial": {"solution energy, eV": {"r²SCAN": 5.96, "PBEsol": 6.05, "RPBE": 5.97, "optB86b-vdW": 5.91}, "agreement": "r²SCAN, PBEsol, RPBE and optB86b-vdW put it from 5.91 to 6.05 eV, a spread of 2% of r²SCAN's value.", "in r²SCAN": {"form": "The guest lies off the sites, 1.48 Å from the nearest. Empty or shared site: Ta (1.5 Å from the guest). An atom of Ta (3.8 Å from the guest) lies off the sites, 2.09 Å from an atom of N.", "guest's nearest atoms' distances, Å": {"N": [1.93, 1.93]}, "guest's Bader charge, e": 0.27, "guest's Bader volume, Å³": 16.9, "guest's moment, μB": 0.0, "relaxation volume, Å³": 17.8, "atoms around the guest (x y z from it, Å)": "N 0.52 0.95 -1.59; N -0.60 -1.03 1.51; N -0.40 2.27 1.39; Ta -1.55 -2.19 -0.07; Ta 1.31 2.38 0.00; N 2.25 0.79 1.33; N -2.21 -0.86 -1.38; N 0.35 -2.39 -1.31; Ta 0.46 0.68 2.66; Ta -0.41 -0.80 -2.68; N -2.19 2.22 -1.30; N 2.99 -0.77 -1.37; N -3.01 0.72 1.37; N 2.18 -2.37 1.28", "strain energy of the fixed cell, eV": 0.16}}}, "notes_on_the_results": {"doubts": ["In r²SCAN this ideal crystal would gain by forming vacancies at any chemical potentials, so a real one probably differs from it, and nothing is given for an equilibrium."]}, "run_times": ["r²SCAN relaxation of the perfect supercell, in our DFT code (176 atoms): 78 s on 16 vCPUs (AMD EPYC).", "r²SCAN single points at the full cutoff, on the fine mesh with a search for lower electronic states, and on the coarse mesh, in our DFT code, 3 runs (176 atoms): 574 to 936 s each on 32 vCPUs (AMD EPYC, Intel Xeon).", "single points in PBEsol, RPBE, optB86b-vdW, in our DFT code, 3 runs (176 atoms): 136 to 787 s each on 8 vCPUs (AMD EPYC, Intel Xeon).", "relaxations of a reference crystal or molecule in each functional, in our DFT code, 8 runs (1 to 22 atoms): 5 to 45 s each on 8 vCPUs (AMD EPYC, Intel Xeon).", "a search for single sites' forms with the learned potential PET-MAD-S 1.6, which only proposes structures, 2 runs (176 atoms): 125 to 253 s each on 4 vCPUs (AMD EPYC, Intel Xeon).", "r²SCAN relaxations of one site, in our DFT code, 2 runs (176 atoms): 118 to 356 s each on 8 vCPUs (AMD EPYC).", "a search for forms and paths with the learned potential PET-MAD-S 1.6, which only proposes structures (177 atoms): 5,776 s on 8 vCPUs (AMD EPYC).", "a stretch of the search for the lowest path, which is many r²SCAN relaxations and elastic bands, in our DFT code, 8 runs (177 atoms): 6 to 4,424 s each on 16 vCPUs (AMD EPYC, Intel Xeon).", "a search for forms and paths with the learned potential PET-OMat-S 1.0, which only proposes structures (177 atoms): 5,381 s on 8 vCPUs (Intel Xeon).", "a stretch of the search for the lowest path, which is many r²SCAN relaxations and elastic bands, in our DFT code (177 atoms): 1,092 s on one H100.", "r²SCAN single points at the full cutoff, on the fine mesh with a search for lower electronic states, and on the coarse mesh, in our DFT code, 4 runs (177 atoms): 48 to 54 s each on one H100.", "single points in PBEsol, RPBE, optB86b-vdW, in our DFT code (177 atoms): 51 s on one H100."]}